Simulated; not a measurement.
{"formula": "Sc11Mg9Pt4", "space_group": "Cmmm", "property": "a calculation that gave no result", "of": {"calculation": "a calculation of field gradients", "settings": {"element": "Pt", "spin_orbit": false}}, "method": {"name": "a calculation of field gradients, for the crystal as relaxed in r²SCAN", "program": "dft"}, "caution": "The crystal's structure or ground state is in some doubt; see the notes after the results.", "structure": {"cell": {"a": 14.141, "b": 21.296, "c": 3.428}, "sites": [["Sc", "2a", 0, 0, 0], ["Sc", "4g", 0.3103, 0, 0], ["Sc", "4i", 0, 0.1545, 0], ["Sc", "4i", 0, 0.3718, 0], ["Sc", "8p", 0.2529, 0.3308, 0], ["Mg", "2c", 0.5, 0, 0.5], ["Mg", "8q", 0.1072, 0.2593, 0.5], ["Mg", "8q", 0.1461, 0.0721, 0.5], ["Pt", "8q", 0.1497, 0.399, 0.5]], "relaxed_in": "r²SCAN", "starting_structure": "a guess, made by putting other elements into a known structure and scaling its cell"}, "ground_state": {"method": "r²SCAN", "program": "dft", "energy_above_hull_meV_per_atom": 12, "magnetic_order": "ferromagnetic", "kind_of_order_is_decided_in_this_method": false}, "notes_on_the_results": {"notes": ["The electrons settled in another state when they were calculated again.", "The remaining notes are on the crystal's structure and ground state.", "The magnetic order is undecided, since the lowest states are too close to rank with confidence. DFT often gives a metal weak moments that the real one lacks, so this one's may not be real."]}, "run_times": {"this_calculation": ["r²SCAN single point with electric field gradients (24 atoms, 360 k-points, spin-polarised, 800 eV cutoff): 19 min on 16 vCPUs (Intel Xeon)."]}}